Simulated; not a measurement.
{"material": "Fm-3m Co(110) on I23 Bi₁₂SiO₂₀(110)", "family": "metals on semiconductors and insulators", "design": {"substrate": "Bi12SiO20", "film": "Co Fm-3m", "fit": 1}, "method": "One abrupt interface between two stoichiometric slabs in vacuum, at 0 K, with the film strained to the substrate. Indices are on the axes of each space group's standard setting. Each crystal was relaxed beforehand in r²SCAN+rVV10 in VASP. The learned potential PET-MAD ranked its faces and endings, and with D3 chose the arrangement, and but for magnetic metals and some other magnets set the film's thinning and inner displacements and each slab's far face, which DFT holds as they are. r²SCAN+rVV10 in our DFT code (PAW, 480 eV, dipole correction) relaxed up to 6 Å on each side of the interface, and the same atoms of each slab alone, for up to three pairs of endings. The values are those of the pair with the highest work of separation less the cost of its two cuts, which is the potential's less what the bare slabs gain in DFT. Band edges are those of the unstrained bulk crystals in HSE06, plus any spin–orbit shift, lined up by the atoms' potentials in each slab's middle, and followed to the interface along any field there. The spin–orbit shifts of Bi₁₂SiO₂₀ are HSE06's own, on that build. They're how far the whole zone's edges move, against the mean potential, when the coupling is turned on.", "check_against_measurements": {"summary": "The barriers were compared with published measurements on 249 pairs, whatever face was measured and with a pair's two barriers related by its measured gap, and were 0.45 eV off for electrons and 0.53 for holes (root mean square), with the largest misses on wide gaps. Their differences between two substrates under one metal beat predicting none, though for electrons only narrowly without the gaps of over 5 eV, but those between two metals on one substrate didn't: they were 0.44 eV off against 0.38, though 70% of those measured at 0.2 eV or more had the right sign. The works were compared with those of 62 pairs, mostly from liquid drops on ceramics or glass and then raised by 28% (the median by which the solid metals' calculated surface energies exceed their liquids' measured surface tensions), and were 0.76 J/m² too high on average, most of all on nitrides, SiC and diamond, and their differences were worse than predicting none (1.04 against 0.54 J/m²). The dipole is unchecked. Where two metals' barriers were calculated to differ by 0.65 eV or more, the measured difference was typically a third of that, so a ranking of metals is the calculation's, and may not hold in real contacts. The 25 electron barriers that were calculated at 0.6 eV or less, with 1.5 eV or more for holes, were 0.5 eV too low on average. About a fifth of the library was added after this comparison: most of its magnets, ordered alloys and semimetals, every crystal of over 24 atoms, and those with Pr, Nd or a noble gas. Eleven electron barriers with those metals, seven of them Cr's, were then 0.77 eV off, or 0.43 without Cr on BN, which was 2.2 eV too low. Three more were stopped unfinished.", "properties": {"electron barrier": {"bar": "missed, with an error in a change of substrate of 0.63 eV, against a bar of 0.40 and 1.31 for predicting no change", "least_change_taken_as_resolved": "0.65 eV"}, "hole barrier": {"bar": "missed, with an error in a change of substrate of 0.80 eV, against a bar of 0.40 and 1.71 for predicting no change", "least_change_taken_as_resolved": "0.8 eV"}}, "failed": {"a barrier's change between two metals on one substrate": "an error of 0.44 eV, against a bar of 0.40 and 0.38 for predicting no change", "work of separation": "an error in a change of 1.04 J/m², against a bar of 0.45 and 0.54 for predicting no change"}}, "known_limit": "Against measurements of liquid metals on crystals with a gap, this method's works of separation did worse than predicting no change. They are those of ideal, clean faces, and can be many times the measured ones, above all on diamond, SiC and nitrides.", "warnings": ["Only those faces of Bi₁₂SiO₂₀ that have small cells were tried, so it may have one of lower energy.", "Nothing tests how far the two crystals would react in time, or whether this interface could be grown. Other faces, endings or oxygen contents can give very different values."], "caution": "Some of these results are doubtful; see the notes after them.", "substrate": {"formula": "Bi12SiO20", "space_group": "I23", "lattice_lengths_A": [10.07, 10.07, 10.07], "face": "(110)", "cells_in_the_ending": 1, "outer_planes_before_relaxing": "Bi, O₄ at 0.9 Å, Bi₂ at 1.3 Å, O₂ at 1.9 Å (the cut goes through a plane of Bi₂, and leaves it partly filled, with Bi)", "on_the_relaxed_bare_face": "each element's outermost atom lies at a depth of 0.0 Å for Bi, 0.3 Å for O and 3.3 Å for Si", "hse06_gap_eV": 3.2, "r2scan_rvv10_gap_without_spin_orbit_coupling_eV": 2.82, "spin_orbit_coupling_included": true, "bare_ionisation_energy_eV": 6.2, "bare_electron_affinity_eV": 3.0}, "film": {"formula": "Co", "space_group": "Fm-3m", "lattice_lengths_A": [3.502, 3.502, 3.502], "face": "(110)", "cells_in_the_ending": 1, "outer_planes_before_relaxing": "Co, Co at 1.2 Å, Co at 2.5 Å", "note": "The lattice lengths are the unstrained crystal's, and the bare levels the strained film's.", "bare_work_function_eV": 4.52}, "fit": "8 cells of Co(110) on 1 of Bi₁₂SiO₂₀(110), with [1-12] along [1-1-1], in 71.7 Å² and 179 atoms; the film is strained by +1.7% and +1.7% in the plane and −1.8% along its normal", "values": {"electron_barrier_eV": 1.16, "hole_barrier_eV": 2.04, "work_of_separation_J_per_m2": 1.53, "shortest_distance_across_A": 1.86, "interface_dipole_eV": 0.36}, "standard_errors": {}, "definitions": {"electron_barrier_eV": "The substrate's conduction edge less the Fermi level.", "hole_barrier_eV": "The Fermi level less the substrate's valence edge.", "work_of_separation_J_per_m2": "The energy to part the interface into two relaxed slabs, with the film still strained.", "shortest_distance_across_A": "The shortest distance between an atom of the substrate and one of the film.", "interface_dipole_eV": "How far joining raises the film's levels against the substrate's, from where a common vacuum level puts them."}, "search": ["the learned potential PET-MAD, with D3's dispersion, relaxed 32 placings, and has a work of separation of 1.77 J/m² for this one", "Bi₁₂SiO₂₀ ends, before relaxing and in one cell of its face, in Bi, O₄ at 0.9 Å, Bi₂ at 1.3 Å, O₂ at 1.9 Å (the cut goes through a plane of Bi₂, and leaves it partly filled, with Bi)", "the potential has no spin, and was given Ni in place of Co", "in the search, ferromagnetic Co kept its bulk's structure throughout"], "other_endings": [], "bonding": "shortest distance across 1.86 Å (Co–O, the film's atom first); contacts within 1.17 times their covalent radii and 0.7 Å of both atoms' shortest: Co–O 9.8 per nm² at 1.86–2.13 Å, Co–Bi 5.6 per nm² at 2.60–3.08 Å", "structure": {"cell_A": [[8.721, 0.0, 0.0], [-2.907, 8.222, 0.0], [0.0, 0.0, 48.0]], "symbols": "Bi O O O O Bi Bi O O O Bi Bi Bi O Si O O O O O Bi Bi Bi O O O Bi Bi O O O O Bi Bi O O O O Bi Bi O O O Bi Bi Bi O Si O O O O O Bi Bi Bi O O O Bi Bi O O O O Bi Bi O O O O Bi Bi O O O Bi Bi Bi O Si O O O O O Bi Bi Bi O O O Bi Bi O O O O Bi Co Co Co Co Co Co Co Co Co Co Co Co Co Co Co Co Co Co Co Co Co Co Co Co Co Co Co Co Co Co Co Co Co Co Co Co Co Co Co Co Co Co Co Co Co Co Co Co Co Co Co Co Co Co Co Co Co Co Co Co Co Co Co Co Co Co Co Co Co Co Co Co Co Co Co Co Co Co Co Co", "substrate_atoms": 99, "positions_from_the_learned_potential_A": [[3.47, 3.19, 7.39], [1.59, 1.89, 7.68], [2.06, 4.57, 7.99], [1.92, 7.92, 8.07], [-1.05, 3.58, 8.21], [2.67, 0.12, 8.54], [6.58, 5.4, 8.58], [4.86, 4.26, 8.73], [3.65, 1.93, 9.18], [5.26, 7.29, 9.45], [0.71, 3.27, 9.19], [2.71, 6.47, 9.31], [5.87, 1.79, 9.67], [0.63, 5.91, 9.83], [5.8, 8.16, 10.7], [2.39, 8.22, 10.77], [6.92, 5.02, 10.67], [1.66, 0.06, 10.6], [8.1, 1.47, 10.71], [5.29, 2.65, 11.54], [-0.1, 6.06, 11.76], [5.06, 4.82, 11.84], [2.81, 2.0, 12.07], [5.4, 7.44, 12.12], [0.61, 4.08, 12.34], [2.28, 6.17, 12.58], [2.86, 8.16, 12.88], [-0.75, 2.69, 13.09], [3.64, 0.46, 13.23], [6.44, 4.75, 13.42], [3.53, 3.5, 13.47], [1.15, 1.62, 13.53], [-1.99, 7.75, 14.23], [2.15, 4.82, 14.32], [4.05, 5.73, 15.03], [7.94, 0.39, 15.08], [-0.58, 3.54, 15.13], [2.13, 7.7, 15.32], [5.69, 4.3, 15.46], [3.83, 1.31, 15.67], [2.13, 0.14, 15.99], [6.55, 6.06, 16.18], [2.36, 3.33, 16.49], [3.83, 7.39, 16.49], [-0.04, 2.27, 16.7], [-0.04, 6.02, 16.81], [6.55, 1.7, 16.97], [2.91, 4.11, 17.84], [-0.53, 4.11, 17.84], [4.05, 0.87, 17.84], [4.56, 4.11, 17.84], [2.36, 5.67, 17.84], [-0.58, 6.74, 18.7], [5.69, 1.96, 18.86], [2.15, 0.71, 18.98], [5.69, 6.07, 19.18], [2.36, 3.33, 19.18], [3.53, 8.19, 19.49], [-0.58, 2.05, 19.68], [-0.04, 4.04, 20.0], [2.15, 6.8, 20.21], [6.55, 4.57, 20.35], [3.53, 0.64, 20.54], [-2.28, 7.62, 20.59], [4.05, 5.73, 20.65], [3.83, 3.64, 21.35], [7.97, 0.71, 21.44], [1.15, 1.62, 22.15], [2.13, 4.5, 22.2], [2.33, 7.65, 22.25], [-0.78, 3.58, 22.44], [2.78, 0.19, 22.59], [6.73, 5.42, 22.79], [5.02, 4.24, 23.07], [3.61, 1.93, 23.45], [5.19, 7.5, 23.54], [0.96, 3.32, 23.6], [2.9, 6.44, 23.88], [5.62, 2.16, 24.2], [0.72, 5.88, 24.11], [5.84, 8.13, 24.89], [5.44, 0.02, 25.19], [6.89, 4.84, 24.92], [-1.26, 7.99, 24.8], [-0.4, 1.49, 25.07], [4.97, 2.71, 26.14], [-0.47, 6.09, 25.81], [4.89, 4.6, 27.43], [3.06, 1.53, 26.79], [5.38, 7.28, 26.21], [0.67, 3.98, 26.45], [3.02, 5.85, 26.63], [3.52, 7.85, 27.17], [-0.61, 2.49, 27.14], [4.23, 0.45, 28.27], [-1.49, 4.49, 28.32], [3.22, 3.22, 28.04], [1.06, 1.33, 27.87], [1.46, 5.3, 28.22], [2.95, 1.36, 40.61], [2.23, 3.42, 39.4], [2.95, 1.36, 38.18], [2.23, 3.42, 36.97], [2.95, 1.36, 35.75], [2.23, 3.42, 34.53], [2.95, 1.36, 33.32], [2.23, 3.42, 32.1], [2.95, 1.36, 30.89], [2.23, 3.42, 29.67], [7.31, 1.36, 40.61], [6.59, 3.42, 39.4], [7.31, 1.36, 38.18], [6.59, 3.42, 36.97], [7.31, 1.36, 35.75], [6.59, 3.42, 34.53], [7.31, 1.36, 33.32], [6.59, 3.42, 32.1], [7.31, 1.36, 30.89], [6.59, 3.42, 29.67], [-1.41, 7.53, 40.61], [0.77, 1.36, 39.4], [-1.41, 7.53, 38.18], [0.77, 1.36, 36.97], [-1.41, 7.53, 35.75], [0.77, 1.36, 34.53], [-1.41, 7.53, 33.32], [0.77, 1.36, 32.1], [-1.41, 7.53, 30.89], [0.77, 1.36, 29.67], [1.5, 5.48, 40.61], [0.77, 7.53, 39.4], [1.5, 5.48, 38.18], [0.77, 7.53, 36.97], [1.5, 5.48, 35.75], [0.77, 7.53, 34.53], [1.5, 5.48, 33.32], [0.77, 7.53, 32.1], [1.5, 5.48, 30.89], [0.77, 7.53, 29.67], [2.95, 7.53, 40.61], [5.13, 1.36, 39.4], [2.95, 7.53, 38.18], [5.13, 1.36, 36.97], [2.95, 7.53, 35.75], [5.13, 1.36, 34.53], [2.95, 7.53, 33.32], [5.13, 1.36, 32.1], [2.95, 7.53, 30.89], [5.13, 1.36, 29.67], [5.86, 5.48, 40.61], [5.13, 7.53, 39.4], [5.86, 5.48, 38.18], [5.13, 7.53, 36.97], [5.86, 5.48, 35.75], [5.13, 7.53, 34.53], [5.86, 5.48, 33.32], [5.13, 7.53, 32.1], [5.86, 5.48, 30.89], [5.13, 7.53, 29.67], [0.05, 3.42, 40.61], [-0.68, 5.48, 39.4], [0.05, 3.42, 38.18], [-0.68, 5.48, 36.97], [0.05, 3.42, 35.75], [-0.68, 5.48, 34.53], [0.05, 3.42, 33.32], [-0.68, 5.48, 32.1], [0.05, 3.42, 30.89], [-0.68, 5.48, 29.67], [4.41, 3.42, 40.61], [3.68, 5.48, 39.4], [4.41, 3.42, 38.18], [3.68, 5.48, 36.97], [4.41, 3.42, 35.75], [3.68, 5.48, 34.53], [4.41, 3.42, 33.32], [3.68, 5.48, 32.1], [4.41, 3.42, 30.89], [3.68, 5.48, 29.67]], "relaxed_positions_A": [[3.47, 3.19, 7.39], [1.59, 1.89, 7.68], [2.06, 4.57, 7.99], [1.92, 7.92, 8.07], [-1.05, 3.58, 8.21], [2.67, 0.12, 8.54], [6.58, 5.4, 8.58], [4.86, 4.26, 8.73], [3.65, 1.93, 9.18], [5.26, 7.29, 9.45], [0.71, 3.27, 9.19], [2.71, 6.47, 9.31], [5.87, 1.79, 9.67], [0.63, 5.91, 9.83], [5.8, 8.16, 10.7], [2.39, 8.22, 10.77], [6.92, 5.02, 10.67], [1.66, 0.06, 10.6], [8.1, 1.47, 10.71], [5.29, 2.65, 11.54], [-0.1, 6.06, 11.76], [5.06, 4.82, 11.84], [2.81, 2.0, 12.07], [5.4, 7.44, 12.12], [0.61, 4.08, 12.34], [2.28, 6.17, 12.58], [2.86, 8.16, 12.88], [-0.75, 2.69, 13.09], [3.64, 0.46, 13.23], [6.44, 4.75, 13.42], [3.53, 3.5, 13.47], [1.15, 1.62, 13.53], [-1.99, 7.75, 14.23], [2.15, 4.82, 14.32], [4.05, 5.73, 15.03], [7.94, 0.39, 15.08], [-0.58, 3.54, 15.13], [2.13, 7.7, 15.32], [5.69, 4.3, 15.46], [3.83, 1.31, 15.67], [2.13, 0.14, 15.99], [6.55, 6.06, 16.18], [2.36, 3.33, 16.49], [3.83, 7.39, 16.49], [-0.04, 2.27, 16.7], [-0.04, 6.02, 16.81], [6.55, 1.7, 16.97], [2.91, 4.11, 17.84], [-0.53, 4.11, 17.84], [4.05, 0.87, 17.84], [4.56, 4.11, 17.84], [2.36, 5.67, 17.84], [-0.58, 6.74, 18.7], [5.69, 1.96, 18.86], [2.15, 0.71, 18.98], [5.69, 6.07, 19.18], [2.36, 3.33, 19.18], [3.53, 8.19, 19.49], [-0.58, 2.05, 19.68], [-0.04, 4.04, 20.0], [2.15, 6.8, 20.21], [6.55, 4.57, 20.35], [3.53, 0.64, 20.54], [-2.28, 7.62, 20.59], [4.05, 5.73, 20.65], [3.83, 3.64, 21.35], [7.97, 0.71, 21.44], [1.15, 1.62, 22.15], [2.13, 4.5, 22.2], [2.33, 7.65, 22.25], [-0.78, 3.58, 22.44], [2.78, 0.19, 22.59], [6.73, 5.42, 22.79], [5.04, 4.22, 23.07], [3.62, 1.94, 23.4], [5.21, 7.48, 23.55], [0.95, 3.3, 23.6], [2.88, 6.38, 23.83], [5.66, 2.09, 24.06], [0.71, 5.87, 24.05], [5.86, 8.16, 24.88], [5.36, 0.01, 25.1], [6.86, 4.92, 24.96], [-1.23, 8.03, 24.8], [-0.41, 1.51, 25.02], [5.07, 2.7, 26.0], [-0.38, 6.09, 25.81], [4.99, 4.76, 27.14], [3.19, 1.67, 26.74], [5.39, 7.38, 26.24], [0.63, 4.03, 26.34], [3.03, 5.84, 26.46], [3.41, 7.85, 27.05], [-0.57, 2.57, 27.11], [4.19, 0.48, 28.22], [-1.58, 4.33, 28.29], [3.59, 3.27, 28.03], [1.26, 1.92, 28.18], [1.51, 5.33, 28.34], [2.95, 1.37, 40.7], [2.22, 3.42, 39.48], [2.95, 1.37, 38.27], [2.22, 3.42, 37.05], [2.95, 1.37, 35.84], [2.23, 3.42, 34.59], [2.95, 1.36, 33.38], [2.22, 3.42, 32.11], [2.91, 1.33, 31.01], [2.28, 3.17, 29.56], [7.31, 1.37, 40.7], [6.58, 3.42, 39.48], [7.31, 1.37, 38.27], [6.58, 3.42, 37.05], [7.31, 1.37, 35.84], [6.58, 3.42, 34.6], [7.3, 1.37, 33.35], [6.6, 3.4, 32.16], [7.26, 1.35, 30.84], [6.53, 3.38, 29.83], [-1.41, 7.53, 40.7], [0.77, 1.37, 39.48], [-1.41, 7.53, 38.27], [0.77, 1.37, 37.05], [-1.41, 7.53, 35.84], [0.76, 1.36, 34.6], [-1.4, 7.52, 33.36], [0.75, 1.36, 32.15], [-1.42, 7.48, 30.91], [0.68, 1.15, 29.78], [1.49, 5.48, 40.7], [0.77, 7.53, 39.48], [1.49, 5.48, 38.27], [0.77, 7.53, 37.05], [1.49, 5.48, 35.84], [0.77, 7.53, 34.59], [1.48, 5.47, 33.38], [0.77, 7.51, 32.12], [1.46, 5.44, 30.97], [0.65, 7.56, 29.72], [2.95, 7.53, 40.7], [5.13, 1.37, 39.48], [2.95, 7.53, 38.27], [5.13, 1.37, 37.05], [2.95, 7.53, 35.84], [5.14, 1.36, 34.59], [2.94, 7.54, 33.35], [5.12, 1.35, 32.11], [2.93, 7.51, 30.88], [5.04, 1.45, 29.72], [5.86, 5.48, 40.7], [5.13, 7.53, 39.48], [5.86, 5.48, 38.27], [5.13, 7.53, 37.05], [5.86, 5.48, 35.84], [5.13, 7.54, 34.6], [5.85, 5.47, 33.37], [5.12, 7.55, 32.16], [5.81, 5.46, 30.96], [5.1, 7.42, 29.81], [0.04, 3.42, 40.7], [-0.69, 5.48, 39.48], [0.04, 3.42, 38.27], [-0.69, 5.48, 37.05], [0.04, 3.42, 35.84], [-0.69, 5.48, 34.59], [0.05, 3.41, 33.35], [-0.7, 5.44, 32.12], [0.08, 3.38, 30.9], [-0.81, 5.49, 29.71], [4.4, 3.42, 40.7], [3.67, 5.48, 39.48], [4.4, 3.42, 38.27], [3.67, 5.48, 37.05], [4.4, 3.42, 35.84], [3.68, 5.48, 34.61], [4.41, 3.41, 33.37], [3.64, 5.47, 32.2], [4.39, 3.42, 30.95], [3.7, 5.5, 29.84]], "largest_force_eV_per_A": 0.477}, "notes_on_the_results": {"warnings": ["Bi₁₂SiO₂₀'s bare levels, and so the dipole, are those of its partly filled plane, and may be far from a real surface's. So may the line-up, where the crystals hardly bond.", "Relaxation hadn't settled in the joined cell (0.48 eV/Å).", "The comparison with measurements had no search of the whole zone, and took every spin–orbit shift from r²SCAN, so it doesn't test how the edges of Bi₁₂SiO₂₀ are found here."]}, "run_times": ["structure search with the learned potential PET-MAD and D3 (179 atoms): 401 s on 16 vCPUs (Intel Xeon).", "r²SCAN+rVV10 potentials and edges of a bulk crystal in our DFT code (33 atoms): 11 s on 16 vCPUs (AMD EPYC).", "HSE06 band edges of a bulk crystal in our DFT code (33 atoms): 18 s on 60 vCPUs (AMD EPYC).", "r²SCAN+rVV10 relaxation of a slab in our DFT code, 5 runs (80 to 179 atoms): 57 to 4,983 s each on 16 vCPUs (AMD EPYC, Intel Xeon).", "r²SCAN+rVV10 single point of a slab in our DFT code (179 atoms): 1,993 s on 60 vCPUs (Intel Xeon).", "r²SCAN+rVV10 single point of a slab in our DFT code, 2 runs (80 to 99 atoms): 117 to 260 s each on 16 vCPUs (AMD EPYC, Intel Xeon).", "HSE06 band edges of Bi₁₂SiO₂₀, at listed points and over the zone, in our DFT code (33 atoms): 38 s on 16 vCPUs (AMD EPYC).", "HSE06 band edges of Bi₁₂SiO₂₀ over the zone, without and with spin–orbit coupling, each started from r²SCAN, in our DFT code (33 atoms): 369 s on 16 vCPUs (Intel Xeon)."]}